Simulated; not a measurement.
{"property": "segregation of a dopant, solute or vacancy to a planar fault", "host": "GaP", "host_structure": "zinc-blende", "fault": "intrinsic stacking fault on (1 1 1)", "guest": "Si on a site of Ga, at a charge of +1", "series": ["Guests on sites of Ga at the intrinsic stacking fault on (1 1 1) in zinc-blende GaP"], "definition": "A segregation energy is that of the cell with the guest at a site, less that with it at the reference, 12.2 Å from the fault's middle. A negative one means that the fault binds the guest. The cell has a uniform background of opposite charge, and no free carriers. The record is for this charge alone, which needn't be the stable one. The fault is polar: in r²SCAN an electron's potential energy steps by −0.003 eV across it, as the height rises towards the cation face. So a positive guest lies 0.003 eV higher anywhere above the fault, until free carriers screen the step. Its energies are shifted to count from the crystal on the other side, with the repeated cell's own field taken out. Every method takes r²SCAN's step, so they agree more than they otherwise would. ", "method": "r²SCAN in VASP 6.6.1, with plane waves and PAW, in a fixed periodic cell of 192 sites, in which the faults lie 25 Å apart and the guest 13.4 Å from its images. The learned potential PET-MAD, which knows no charge, relaxed 24 starts, with the guest or its neighbours pushed off each site. r²SCAN relaxed every atom, from each ideal site, shaken and without symmetry. It took the PAW files P, Ga and Si, and our own optimiser moved the atoms. Any Bader charges are critic2's, on VASP's grid, and any moments are within the PAW spheres. The plane waves had a cutoff of 350 eV, with Gaussian smearing of 0.01 eV, and energies are taken to zero width. The k-mesh was 2×2×1, shifted off Γ. Each final structure was run with and without spin, unless it had closed shells and a gap of over 0.4 eV, and the lower state kept. HSE06 and PBEsol repeated the main sites as single points on r²SCAN's structures, at 350 and 350 eV. The structures were scaled by 1.001 for PBEsol, which brings the pure host to that functional's own volume. HSE06 began from r²SCAN's spin, at the one k-point (¼, ¼, ¼) and with a coarser grid for the orbitals, and its energies add r²SCAN's change from those to its own mesh and grid. There is no spin–orbit coupling, and no vibration or temperature. Neighbours are listed out to 2.89 Å, or to 1.22 times the nearest one's distance if that is more. The clean fault's and the perfect crystal's values are from smaller cells, with their own meshes and cutoffs. VASP's warning BRMIX is harmless where it comes from starting a charged cell with neutral atoms' densities.", "known_errors": "No segregation energy has been checked against a measurement. Wider or longer cells moved ten guests' energies by 0.003 eV (3%) on average, and at most by 0.019. A search with about three times the starts, and harder shakes, changed one of 32 cases drawn at random by over 0.01 eV: an interstitial H, by 0.08. None of those guests had a lone pair. Any checks and tests that are quoted were made in another program, our DFT code, on like cells. On 33 cases in semiconductors, the two programs' segregation energies differed on average by 0.005 eV (2%) in r²SCAN and 0.004 (2%) in HSE06, and at most by 0.04 of 1.5 eV.", "segregation_energy_on_the_site_nearest_the_fault's_middle_eV": {"r2SCAN": 0.005, "HSE06": 0.006, "PBEsol": 0.0}, "agreement": "Every method is within 0.01 of zero.", "lowest_site_near_the_fault": {"height_ang": 3.57, "segregation_energy_eV": {"r2SCAN": -0.01, "HSE06": -0.012, "PBEsol": -0.011}}, "sites": [{"height_ang": 0.4, "segregation_energy_eV": {"r2SCAN": 0.005, "HSE06": 0.006, "PBEsol": 0.0}, "r2SCAN": {"without_the_guest": {"stacking": "hexagonal", "neighbours_ang": "3 P at 2.369, 1 P at 2.377"}, "neighbours_ang": "3 P at 2.284, 1 P at 2.295", "move_off_the_site_ang": 0.01, "bader_charge_e": 1.9, "gap_on_a_mesh_that_misses_the_band_edges_eV": 1.91}}, {"height_ang": -2.78, "segregation_energy_eV": {"r2SCAN": 0.018, "HSE06": 0.021, "PBEsol": 0.015}, "r2SCAN": {"without_the_guest": {"stacking": "hexagonal", "neighbours_ang": "3 P at 2.369, 1 P at 2.377"}, "neighbours_ang": "3 P at 2.286, 1 P at 2.294", "move_off_the_site_ang": 0.0, "bader_charge_e": 1.9, "gap_on_a_mesh_that_misses_the_band_edges_eV": 1.93}}, {"height_ang": 3.57, "segregation_energy_eV": {"r2SCAN": -0.01, "HSE06": -0.012, "PBEsol": -0.011}, "r2SCAN": {"without_the_guest": {"stacking": "cubic", "neighbours_ang": "4 P at 2.368"}, "neighbours_ang": "4 P at 2.284", "move_off_the_site_ang": 0.0, "bader_charge_e": 1.9, "gap_on_a_mesh_that_misses_the_band_edges_eV": 1.95}}, {"height_ang": -5.94, "segregation_energy_eV": {"r2SCAN": 0.001}, "r2SCAN": {"without_the_guest": {"stacking": "cubic", "neighbours_ang": "4 P at 2.367"}, "neighbours_ang": "1 P at 2.281, 3 P at 2.286", "move_off_the_site_ang": 0.01, "bader_charge_e": 1.9, "gap_on_a_mesh_that_misses_the_band_edges_eV": 1.97}}, {"height_ang": 9.88, "segregation_energy_eV": {"r2SCAN": 0.003}, "r2SCAN": {"without_the_guest": {"stacking": "cubic", "neighbours_ang": "4 P at 2.367"}, "neighbours_ang": "4 P at 2.284", "move_off_the_site_ang": 0.0, "bader_charge_e": 1.9, "gap_on_a_mesh_that_misses_the_band_edges_eV": 1.95}}, {"height_ang": -12.25, "role": "the reference", "stands_at_eV": 0.0, "r2SCAN": {"without_the_guest": {"stacking": "cubic", "neighbours_ang": "4 P at 2.367"}, "neighbours_ang": "4 P at 2.284", "move_off_the_site_ang": 0.0, "bader_charge_e": 1.9, "gap_on_a_mesh_that_misses_the_band_edges_eV": 1.97}}], "clean_fault_r2SCAN": {"energy_mJ_per_m2": 45.1, "expansion_along_the_normal_ang": 0.031, "volume_for_each_site_ang3": 20.44}, "perfect_crystal_r2SCAN": {"space_group": "F-43m (216)", "unstrained_cell_to_which_the_indices_refer": {"a_ang": 5.466, "b_ang": 5.466, "c_ang": 5.466, "alpha": 90.0, "beta": 90.0, "gamma": 90.0}, "bulk_modulus_at_fixed_shape_and_sites_GPa": 91, "unstrained_gap_on_its_own_denser_mesh_eV": 1.9}, "structures_r2SCAN": {"about": "The atoms are those nearest the guest, in Å from it, with z along the fault's normal.", "cell_ang": [[11.596, -6.695, 0.0], [0.0, 13.39, 0.0], [0.0, 0.0, 25.28]], "at_a_height_of_0.4_ang": ["Si 0.000 0.000 0.000", "P -1.864 -1.076 -0.764", "P 0.001 2.152 -0.765", "P 1.864 -1.076 -0.765", "P 0.001 0.000 2.295", "Ga -3.862 0.028 0.026", "Ga -1.954 3.331 0.025", "Ga 1.956 3.331 0.025", "Ga 3.863 0.028 0.025", "Ga -1.907 -3.359 0.026", "Ga 1.908 -3.359 0.025", "Ga -1.948 -1.125 3.157", "Ga 0.001 2.251 3.156", "Ga 1.950 -1.125 3.157", "Ga -1.915 -1.106 -3.185", "Ga 0.001 2.212 -3.186", "Ga 1.916 -1.106 -3.185", "P 0.000 0.000 -3.990"], "at_the_reference": ["Si 0.000 0.000 0.000", "P 0.000 -0.001 2.283", "P 1.865 1.077 -0.764", "P -0.001 -2.154 -0.764", "P -1.866 1.077 -0.763", "Ga 1.909 3.359 0.016", "Ga 3.863 -0.026 0.016", "Ga -1.954 -3.333 0.016", "Ga 1.953 -3.332 0.016", "Ga -1.909 3.358 0.016", "Ga -1.951 -1.127 3.139", "Ga 1.951 -1.127 3.139", "Ga -3.863 -0.026 0.017", "Ga 0.000 2.252 3.139", "Ga 1.909 1.104 -3.174", "Ga -0.001 -2.204 -3.174", "Ga -1.911 1.104 -3.174"]}, "run_times": ["r²SCAN relaxation of the perfect crystal, in VASP (2 atoms): 101 s on 16 vCPUs (AMD EPYC).", "r²SCAN relaxation of a fault, with single points of it and of the perfect crystal, in VASP, 2 runs (16 to 28 atoms): 379 to 705 s each on 32 vCPUs (AMD EPYC).", "a search of a guest's sites and forms on the learned potential PET-MAD (192 atoms): 122 s on 16 vCPUs (AMD EPYC).", "r²SCAN runs of the wide cell without a guest, in VASP, 2 runs (192 atoms): 441 to 2,044 s each on 32 vCPUs (AMD EPYC).", "r²SCAN relaxation and single point of a guest at one site, in VASP, 6 runs (192 atoms): 1,198 to 2,557 s each on 32 vCPUs (AMD EPYC, Intel Xeon).", "HSE06 single points on r²SCAN's structures, in VASP, 4 runs (192 atoms): 1,461 to 2,100 s each on 32 vCPUs (AMD EPYC, Intel Xeon).", "PBEsol search for the perfect crystal's volume, in VASP (2 atoms): 11 s on 16 vCPUs (AMD EPYC).", "PBEsol single points on r²SCAN's structures, in VASP, 4 runs (192 atoms): 218 to 256 s each on 32 vCPUs (AMD EPYC, Intel Xeon)."]}